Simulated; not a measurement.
{"material": "I4₁/a AgTcO₄(001) on P-3m1 Ge₂Sb₂Te₅(0001)", "family": "junctions of semiconductors and insulators", "design": {"substrate": "Ge2Sb2Te5", "film": "AgTcO4", "fit": 1}, "method": "One abrupt interface between two stoichiometric slabs in vacuum, at 0 K, with the film strained to the substrate. Indices are on the axes of each space group's standard setting. Each crystal was relaxed beforehand in r²SCAN+rVV10 in VASP. The learned potential PET-MAD ranked its faces and endings, and with D3 chose the arrangement, and but for magnetic metals and some other magnets set the film's thinning and inner displacements and each slab's far face, which DFT holds as they are. r²SCAN+rVV10 in our DFT code (PAW, 480 eV, dipole correction) relaxed up to 6 Å on each side of the interface, and the same atoms of each slab alone, for up to three pairs of endings. The values are those of the pair with the highest work of separation less the cost of its two cuts, which is the potential's less what the bare slabs gain in DFT. Band edges are those of the unstrained bulk crystals in HSE06, plus any spin–orbit shift from r²SCAN in VASP, lined up by the atoms' potentials in each slab's middle, and followed to the interface along any field there.", "check_against_measurements": {"summary": "The valence offsets were compared with published measurements on 103 pairs, whatever face was measured, and the conduction offsets on 40, many of them derived from measured gaps. They were 0.91 and 0.93 eV off (root mean square). Half of the valence offsets were within 0.38 eV, but 19 missed by over 1 eV, and the worst by 3.9 eV. Sorted afterwards, those with a face that is said to be made neutral by a partly filled plane, or with a warning of a field, did no better than predicting no change, and those with a gap of over 6 eV were about 1.2 eV off. The work and the dipole are unchecked. About a fifth of the library was added after this comparison: most of its magnets, ordered alloys and semimetals, every crystal of over 24 atoms, and those with Pr, Nd or a noble gas.", "properties": {"valence offset": {"bar": "missed, with a mean error in a change of 0.92 eV, against a bar of 0.35 and 1.76 for predicting no change", "least_change_taken_as_resolved": "0.95 eV"}, "conduction offset": {"bar": "missed, with a mean error in a change of 0.70 eV, against a bar of 0.35 and 1.42 for predicting no change", "least_change_taken_as_resolved": "0.95 eV"}}}, "warnings": ["Spin–orbit coupling may close or invert Ge₂Sb₂Te₅'s gap, which these edges don't allow for, so they may be out by a few tenths of an eV.", "Ge₂Sb₂Te₅ is a small ordered cell, which stands for a crystal whose mixed atoms are usually disordered. Its gap and band edges may differ from a random one's by a few tenths of an eV.", "Nothing tests how far the two crystals would react in time, or whether this interface could be grown. Other faces, endings or oxygen contents can give very different values."], "caution": "Some of these results are doubtful; see the notes after them.", "substrate": {"formula": "Ge2Sb2Te5", "space_group": "P-3m1", "lattice_lengths_A": [4.243, 4.243, 17.33], "face": "(0001)", "cells_in_the_ending": 1, "outer_planes_before_relaxing": "Te, Sb at 1.7 Å", "on_the_relaxed_bare_face": "each element's outermost atom lies at a depth of 0.0 Å for Te, 1.7 Å for Sb and 5.4 Å for Ge", "hse06_gap_eV": 0.33, "r2scan_rvv10_gap_without_spin_orbit_coupling_eV": 0.37, "spin_orbit_coupling_included": true, "bare_ionisation_energy_eV": 4.66, "bare_electron_affinity_eV": 4.33}, "film": {"formula": "AgTcO4", "space_group": "I4_1/a", "lattice_lengths_A": [5.227, 5.227, 11.446], "face": "(001)", "cells_in_the_ending": 1, "outer_planes_before_relaxing": "O₂, AgTc at 1.0 Å, O₂ at 1.9 Å, O₂ at 2.9 Å", "on_the_relaxed_bare_face": "each element's outermost atom lies at a depth of 0.0 Å for O, 1.0 Å for Tc and 1.1 Å for Ag", "note": "The lattice lengths are the unstrained crystal's, and the bare levels the strained film's.", "hse06_gap_eV": 2.52, "r2scan_rvv10_gap_without_spin_orbit_coupling_eV": 1.58, "spin_orbit_coupling_included": true, "bare_ionisation_energy_eV": 7.95, "bare_electron_affinity_eV": 5.43}, "fit": "3 cells of AgTcO₄(001) on 5 of Ge₂Sb₂Te₅(0001), with [110] along [1-100], in 78.0 Å² and 234 atoms; the film is strained by −0.6% and −4.3% in the plane and +3.0% along its normal", "values": {"valence_offset_eV": -2.25, "conduction_offset_eV": -0.07, "work_of_separation_J_per_m2": 0.34, "shortest_distance_across_A": 3.08, "interface_dipole_eV": 1.04, "alignment": "between types I and II, as the two conduction edges are nearly level"}, "standard_errors": {"valence_offset_eV": 0.2, "conduction_offset_eV": 0.2, "interface_dipole_eV": 0.2}, "definitions": {"valence_offset_eV": "The film's valence edge less the substrate's.", "conduction_offset_eV": "The film's conduction edge less the substrate's.", "work_of_separation_J_per_m2": "The energy to part the interface into two relaxed slabs, with the film still strained.", "shortest_distance_across_A": "The shortest distance between an atom of the substrate and one of the film.", "interface_dipole_eV": "How far joining raises the film's levels against the substrate's, from where a common vacuum level puts them.", "standard_errors": "Rough allowances for tied endings, a field in a slab, charge in r²SCAN's bands or a semimetal's gap on the k-mesh. They aren't statistical, and leave out the method's own error."}, "search": ["the learned potential PET-MAD, with D3's dispersion, relaxed 32 placings, and has a work of separation of 0.33 J/m² for this one", "Ge₂Sb₂Te₅ ends, before relaxing and in one cell of its face, in Te, Sb at 1.7 Å", "AgTcO₄ ends, before relaxing and in one cell of its face, in O₂, AgTc at 1.0 Å, O₂ at 1.9 Å, O₂ at 2.9 Å"], "other_endings": [], "bonding": "shortest distance across 3.08 Å (O–Te, the film's atom first); contacts within 1.17 times their covalent radii and 0.7 Å of both atoms' shortest: Ag–Te 2.6 per nm² at 3.30–3.31 Å", "structure": {"cell_A": [[0.0, 7.35, 0.0], [-10.608, -3.675, 0.0], [0.0, 0.0, 71.68]], "symbols": "Te Sb Te Ge Te Ge Te Sb Te Te Sb Te Ge Te Ge Te Sb Te Te Sb Te Ge Te Ge Te Sb Te Te Sb Te Ge Te Ge Te Sb Te Te Sb Te Ge Te Ge Te Sb Te Te Sb Te Ge Te Ge Te Sb Te Te Sb Te Ge Te Ge Te Sb Te Te Sb Te Ge Te Ge Te Sb Te Te Sb Te Ge Te Ge Te Sb Te Te Sb Te Ge Te Ge Te Sb Te O O Ag Tc O O O O Ag Tc O O O O Ag Tc O O O O Ag Tc O O O O Ag Tc O O O O Ag Tc O O O O Ag Tc O O O O Ag Tc O O O O Ag Tc O O O O Ag Tc O O O O Ag Tc O O O O Ag Tc O O O O Ag Tc O O O O Ag Tc O O O O Ag Tc O O O O Ag Tc O O O O Ag Tc O O O O Ag Tc O O O O Ag Tc O O O O Ag Tc O O O O Ag Tc O O O O Ag Tc O O O O Ag Tc O O O O Ag Tc O O", "substrate_atoms": 90, "positions_from_the_learned_potential_A": [[-6.36, 1.23, 7.35], [-8.48, 0.0, 9.05], [-8.48, 2.45, 11.07], [-6.36, 1.22, 12.73], [-8.49, -0.0, 14.45], [-8.49, 2.45, 16.17], [-6.36, 1.22, 17.82], [-8.49, -0.0, 19.85], [-8.49, 2.45, 21.56], [-6.36, 1.22, 24.67], [-8.49, -0.0, 26.37], [-8.49, 2.45, 28.4], [-6.36, 1.22, 30.06], [-8.49, -0.0, 31.78], [-8.49, 2.45, 33.5], [-6.39, 1.23, 35.14], [-8.48, 0.03, 37.25], [-8.47, 2.46, 38.94], [-2.12, 1.23, 7.35], [-4.24, 0.0, 9.05], [-4.24, 2.45, 11.07], [-2.12, 1.22, 12.73], [-4.24, -0.0, 14.45], [-4.24, 2.45, 16.17], [-2.12, 1.22, 17.82], [-4.24, -0.0, 19.85], [-4.24, 2.45, 21.56], [-2.12, 1.22, 24.67], [-4.24, -0.0, 26.37], [-4.24, 2.45, 28.4], [-2.12, 1.22, 30.06], [-4.24, -0.0, 31.78], [-4.24, 2.45, 33.5], [-2.09, 1.22, 35.13], [-4.25, -0.01, 37.11], [-4.25, 2.43, 38.72], [-4.24, 4.9, 7.35], [-6.36, 3.68, 9.05], [-6.36, -1.22, 11.07], [-4.24, 4.9, 12.73], [-6.36, 3.67, 14.45], [-6.36, -1.22, 16.17], [-4.24, 4.9, 17.82], [-6.36, 3.67, 19.85], [-6.36, -1.22, 21.56], [-4.24, 4.9, 24.67], [-6.36, 3.67, 26.37], [-6.36, -1.22, 28.4], [-4.24, 4.9, 30.06], [-6.36, 3.67, 31.78], [-6.36, -1.22, 33.5], [-4.24, 4.87, 35.13], [-6.38, 3.69, 37.14], [-6.28, -1.21, 38.85], [-8.48, -2.45, 7.35], [-10.6, -3.67, 9.05], [-10.61, -1.22, 11.07], [-8.49, -2.45, 12.73], [0.0, 0.0, 14.45], [0.0, 2.45, 16.17], [-8.49, -2.45, 17.82], [0.0, 0.0, 19.85], [0.0, 2.45, 21.56], [-8.49, -2.45, 24.67], [0.0, 0.0, 26.37], [0.0, 2.45, 28.4], [-8.49, -2.45, 30.06], [0.0, 0.0, 31.78], [0.0, 2.45, 33.5], [-8.51, -2.44, 35.15], [-0.01, 0.03, 37.24], [-0.02, 2.46, 38.94], [-10.6, 1.23, 7.35], [-2.12, 3.68, 9.05], [-2.12, 6.13, 11.07], [0.0, 4.9, 12.73], [-2.12, 3.67, 14.45], [-2.12, 6.12, 16.17], [0.0, 4.9, 17.82], [-2.12, 3.67, 19.85], [-2.12, 6.12, 21.56], [0.0, 4.9, 24.67], [-2.12, 3.67, 26.37], [-2.12, 6.12, 28.4], [0.0, 4.9, 30.06], [-2.12, 3.67, 31.78], [-2.12, 6.12, 33.5], [-10.59, 1.24, 35.15], [-2.12, 3.69, 37.13], [-2.21, 6.11, 38.84], [-9.76, -1.65, 64.33], [-5.81, -0.8, 64.32], [-6.01, 4.28, 63.31], [-9.55, -3.06, 63.38], [-8.13, -2.81, 62.42], [-7.42, 0.37, 62.41], [-5.65, -1.52, 61.25], [-9.91, -0.91, 61.25], [-7.78, -1.22, 60.32], [-7.78, 2.46, 60.29], [-7.46, 1.05, 59.34], [-8.1, 3.86, 59.34], [-6.35, -1.67, 58.25], [-9.21, -0.77, 58.24], [-9.54, -3.05, 57.31], [-6.01, 4.3, 57.29], [-8.15, 0.94, 56.32], [-7.4, 3.98, 56.32], [-9.17, -1.53, 55.31], [-6.38, -0.9, 55.31], [-7.78, 2.46, 54.32], [-7.78, -1.22, 54.35], [-7.44, 4.74, 53.39], [-8.12, 0.17, 53.39], [-9.88, -1.67, 52.35], [-5.67, -0.77, 52.35], [-6.01, 4.3, 51.42], [-9.54, -3.05, 51.39], [-8.15, -2.74, 50.42], [-7.4, 0.31, 50.43], [-5.64, -1.53, 49.42], [-9.92, -0.9, 49.42], [-7.78, -1.21, 48.43], [-7.78, 2.46, 48.45], [-7.44, 1.06, 47.49], [-8.12, 3.85, 47.49], [-6.33, -1.65, 46.37], [-9.24, -0.78, 46.37], [-9.55, -3.05, 45.47], [-6.01, 4.3, 45.42], [-8.14, 0.91, 44.45], [-7.42, 4.01, 44.46], [-9.23, -1.49, 43.42], [-6.37, -0.98, 43.27], [-7.79, 2.38, 42.36], [-7.84, -1.27, 42.41], [-7.68, 4.65, 41.46], [-8.11, 0.1, 41.41], [-6.22, 2.02, 64.33], [-2.27, 2.87, 64.32], [-2.48, 0.61, 63.31], [-6.01, 0.61, 63.38], [-4.59, 0.87, 62.42], [-3.89, 4.04, 62.41], [-2.11, 2.15, 61.25], [-6.37, 2.77, 61.25], [-4.24, 2.46, 60.32], [-4.24, -1.22, 60.29], [-3.92, 4.73, 59.34], [-4.56, 0.18, 59.34], [-2.81, 2.01, 58.25], [-5.67, 2.9, 58.24], [-6.01, 0.62, 57.31], [-2.47, 0.62, 57.29], [-4.61, 4.61, 56.32], [-3.87, 0.31, 56.32], [-5.64, 2.14, 55.31], [-2.85, 2.78, 55.31], [-4.24, -1.21, 54.32], [-4.24, 2.46, 54.35], [-3.9, 1.06, 53.39], [-4.58, 3.85, 53.39], [-6.35, 2.01, 52.35], [-2.13, 2.9, 52.35], [-2.47, 0.62, 51.42], [-6.01, 0.62, 51.39], [-4.61, 0.94, 50.42], [-3.87, 3.98, 50.43], [-2.1, 2.14, 49.42], [-6.38, 2.78, 49.42], [-4.24, 2.46, 48.43], [-4.24, -1.22, 48.45], [-3.9, 4.74, 47.49], [-4.58, 0.17, 47.49], [-2.79, 2.02, 46.39], [-5.7, 2.9, 46.38], [-6.02, 0.61, 45.46], [-2.48, 0.62, 45.42], [-4.61, 4.6, 44.46], [-3.88, 0.33, 44.46], [-5.69, 2.19, 43.42], [-2.8, 2.74, 43.43], [-4.25, -1.22, 42.38], [-4.24, 2.46, 42.51], [-4.02, 1.05, 41.53], [-4.46, 3.85, 41.52], [-2.68, 5.7, 64.33], [-9.34, 2.87, 64.32], [-9.55, 0.61, 63.31], [-2.47, 4.29, 63.38], [-1.06, 4.54, 62.42], [-0.35, 0.37, 62.41], [-9.18, 2.15, 61.25], [-2.84, -0.91, 61.25], [-0.71, 6.13, 60.32], [-0.71, 2.46, 60.29], [-0.38, 1.05, 59.34], [-1.02, 3.86, 59.34], [-9.88, 2.01, 58.25], [-2.13, 6.57, 58.24], [-2.47, 4.3, 57.31], [-9.54, 0.62, 57.29], [-1.08, 0.94, 56.32], [-0.33, 3.98, 56.32], [-2.1, 5.82, 55.31], [-9.92, 2.78, 55.31], [-0.71, 2.46, 54.32], [-0.71, 6.13, 54.35], [-0.36, 4.74, 53.39], [-1.05, 0.17, 53.39], [-2.81, 5.68, 52.35], [-9.21, 2.9, 52.35], [-9.54, 0.62, 51.42], [-2.47, 4.3, 51.39], [-1.08, 4.61, 50.42], [-0.33, 0.31, 50.43], [-9.17, 2.14, 49.42], [-2.85, -0.9, 49.42], [-0.71, 6.14, 48.43], [-0.71, 2.46, 48.45], [-0.36, 1.06, 47.49], [-1.05, 3.85, 47.49], [-9.85, 2.02, 46.38], [-2.16, 6.57, 46.37], [-2.47, 4.31, 45.46], [-9.55, 0.62, 45.41], [-1.07, 0.92, 44.46], [-0.35, 4.02, 44.45], [-2.12, 5.9, 43.3], [-9.88, 2.74, 43.41], [-0.71, 2.52, 42.36], [-0.67, 6.18, 42.42], [-0.42, 4.8, 41.42], [-0.84, 0.25, 41.46]], "relaxed_positions_A": [[-6.36, 1.23, 7.35], [-8.48, 0.0, 9.05], [-8.48, 2.45, 11.07], [-6.36, 1.22, 12.73], [-8.49, 0.0, 14.45], [-8.49, 2.45, 16.17], [-6.36, 1.22, 17.82], [-8.49, 0.0, 19.85], [-8.49, 2.45, 21.56], [-6.36, 1.22, 24.67], [-8.49, 0.0, 26.37], [-8.49, 2.45, 28.4], [-6.36, 1.22, 30.06], [-8.49, 0.0, 31.78], [-8.49, 2.45, 33.5], [-6.41, 1.23, 35.17], [-8.49, 0.04, 37.29], [-8.45, 2.49, 39.01], [-2.12, 1.23, 7.35], [-4.24, 0.0, 9.05], [-4.24, 2.45, 11.07], [-2.12, 1.22, 12.73], [-4.24, 0.0, 14.45], [-4.24, 2.45, 16.17], [-2.12, 1.22, 17.82], [-4.24, 0.0, 19.85], [-4.24, 2.45, 21.56], [-2.12, 1.22, 24.67], [-4.24, 0.0, 26.37], [-4.24, 2.45, 28.4], [-2.12, 1.22, 30.06], [-4.24, 0.0, 31.78], [-4.24, 2.45, 33.5], [-2.08, 1.22, 35.16], [-4.25, 0.01, 37.12], [-4.25, 2.45, 38.75], [-4.24, 4.9, 7.35], [-6.36, 3.68, 9.05], [-6.36, -1.22, 11.07], [-4.24, 4.9, 12.73], [-6.36, 3.67, 14.45], [-6.36, -1.22, 16.17], [-4.24, 4.9, 17.82], [-6.36, 3.67, 19.85], [-6.36, -1.22, 21.56], [-4.24, 4.9, 24.67], [-6.36, 3.67, 26.37], [-6.36, -1.22, 28.4], [-4.24, 4.9, 30.06], [-6.36, 3.67, 31.78], [-6.36, -1.22, 33.5], [-4.25, 4.87, 35.15], [-6.38, 3.71, 37.18], [-6.28, -1.19, 38.88], [-8.48, -2.45, 7.35], [-10.6, -3.67, 9.05], [-10.61, -1.22, 11.07], [-8.49, -2.45, 12.73], [0.0, 0.0, 14.45], [0.0, 2.45, 16.17], [-8.49, -2.45, 17.82], [0.0, 0.0, 19.85], [0.0, 2.45, 21.56], [-8.49, -2.45, 24.67], [0.0, 0.0, 26.37], [0.0, 2.45, 28.4], [-8.49, -2.45, 30.06], [0.0, 0.0, 31.78], [0.0, 2.45, 33.5], [-8.52, -2.41, 35.18], [-0.01, 0.04, 37.29], [-0.04, 2.48, 39.0], [-10.6, 1.23, 7.35], [-2.12, 3.68, 9.05], [-2.12, 6.13, 11.07], [0.0, 4.9, 12.73], [-2.12, 3.67, 14.45], [-2.12, 6.12, 16.17], [0.0, 4.9, 17.82], [-2.12, 3.67, 19.85], [-2.12, 6.12, 21.56], [0.0, 4.9, 24.67], [-2.12, 3.67, 26.37], [-2.12, 6.12, 28.4], [0.0, 4.9, 30.06], [-2.12, 3.67, 31.78], [-2.12, 6.12, 33.5], [-10.59, 1.26, 35.18], [-2.12, 3.71, 37.16], [-2.22, 6.14, 38.87], [-9.76, -1.65, 64.26], [-5.81, -0.8, 64.25], [-6.02, 4.28, 63.23], [-9.55, -3.06, 63.31], [-8.14, -2.8, 62.34], [-7.43, 0.37, 62.33], [-5.65, -1.52, 61.17], [-9.92, -0.9, 61.17], [-7.78, -1.22, 60.24], [-7.78, 2.46, 60.22], [-7.46, 1.05, 59.27], [-8.1, 3.86, 59.27], [-6.35, -1.66, 58.18], [-9.21, -0.77, 58.17], [-9.55, -3.05, 57.24], [-6.01, 4.3, 57.21], [-8.16, 0.94, 56.24], [-7.41, 3.98, 56.25], [-9.18, -1.53, 55.24], [-6.39, -0.9, 55.24], [-7.78, 2.46, 54.25], [-7.78, -1.22, 54.27], [-7.44, 4.74, 53.31], [-8.12, 0.18, 53.31], [-9.89, -1.66, 52.28], [-5.67, -0.77, 52.27], [-6.01, 4.3, 51.34], [-9.55, -3.05, 51.32], [-8.16, -2.74, 50.35], [-7.41, 0.31, 50.35], [-5.64, -1.53, 49.34], [-9.93, -0.9, 49.34], [-7.78, -1.21, 48.35], [-7.78, 2.46, 48.38], [-7.44, 1.07, 47.42], [-8.12, 3.85, 47.42], [-6.34, -1.66, 46.34], [-9.23, -0.77, 46.33], [-9.55, -3.05, 45.43], [-6.02, 4.29, 45.38], [-8.15, 0.92, 44.4], [-7.42, 3.99, 44.42], [-9.24, -1.51, 43.4], [-6.37, -0.96, 43.32], [-7.79, 2.39, 42.24], [-7.82, -1.27, 42.43], [-7.62, 4.68, 41.45], [-8.08, 0.1, 41.42], [-6.22, 2.02, 64.26], [-2.27, 2.87, 64.25], [-2.48, 0.61, 63.23], [-6.02, 0.62, 63.31], [-4.6, 0.87, 62.34], [-3.89, 4.04, 62.33], [-2.12, 2.15, 61.17], [-6.38, 2.77, 61.17], [-4.25, 2.46, 60.24], [-4.25, -1.22, 60.22], [-3.93, 4.73, 59.27], [-4.57, 0.19, 59.27], [-2.82, 2.01, 58.18], [-5.67, 2.9, 58.17], [-6.01, 0.62, 57.24], [-2.48, 0.62, 57.21], [-4.62, 4.61, 56.24], [-3.87, 0.31, 56.25], [-5.64, 2.14, 55.24], [-2.85, 2.78, 55.24], [-4.25, -1.21, 54.25], [-4.25, 2.46, 54.27], [-3.9, 1.07, 53.31], [-4.59, 3.85, 53.31], [-6.35, 2.01, 52.28], [-2.14, 2.9, 52.27], [-2.48, 0.62, 51.34], [-6.01, 0.62, 51.32], [-4.62, 0.94, 50.35], [-3.87, 3.98, 50.35], [-2.11, 2.14, 49.34], [-6.39, 2.78, 49.34], [-4.25, 2.46, 48.35], [-4.25, -1.22, 48.38], [-3.9, 4.74, 47.42], [-4.59, 0.18, 47.42], [-2.8, 2.01, 46.35], [-5.69, 2.9, 46.35], [-6.02, 0.61, 45.42], [-2.47, 0.62, 45.38], [-4.61, 4.59, 44.41], [-3.88, 0.32, 44.42], [-5.7, 2.17, 43.41], [-2.79, 2.74, 43.41], [-4.25, -1.22, 42.36], [-4.24, 2.46, 42.51], [-4.01, 1.08, 41.5], [-4.48, 3.83, 41.5], [-2.69, 5.7, 64.26], [-9.35, 2.87, 64.25], [-9.55, 0.61, 63.23], [-2.48, 4.29, 63.31], [-1.06, 4.55, 62.34], [-0.36, 0.37, 62.33], [-9.19, 2.15, 61.17], [-2.84, -0.9, 61.17], [-0.71, 6.13, 60.24], [-0.71, 2.46, 60.22], [-0.39, 1.05, 59.27], [-1.03, 3.86, 59.27], [-9.89, 2.01, 58.18], [-2.14, 6.58, 58.17], [-2.48, 4.3, 57.24], [-9.55, 0.62, 57.21], [-1.08, 0.94, 56.24], [-0.34, 3.98, 56.25], [-2.11, 5.82, 55.24], [-9.93, 2.78, 55.24], [-0.71, 2.46, 54.25], [-0.71, 6.13, 54.27], [-0.37, 4.74, 53.31], [-1.05, 0.18, 53.31], [-2.82, 5.69, 52.28], [-9.21, 2.9, 52.27], [-9.55, 0.62, 51.34], [-2.48, 4.3, 51.32], [-1.08, 4.61, 50.35], [-0.34, 0.31, 50.35], [-9.18, 2.14, 49.34], [-2.85, -0.9, 49.34], [-0.71, 6.14, 48.35], [-0.71, 2.46, 48.38], [-0.37, 1.07, 47.42], [-1.05, 3.85, 47.42], [-9.87, 2.01, 46.33], [-2.15, 6.57, 46.34], [-2.47, 4.3, 45.42], [-9.55, 0.62, 45.36], [-1.08, 0.92, 44.42], [-0.34, 4.0, 44.4], [-2.12, 5.87, 43.33], [-9.87, 2.75, 43.38], [-0.7, 2.53, 42.24], [-0.68, 6.19, 42.43], [-0.43, 4.83, 41.4], [-0.9, 0.25, 41.47]], "largest_force_eV_per_A": 0.014}, "notes_on_the_results": {"warnings": ["In r²SCAN's narrower gaps the two crystals' bands overlap, so charge that passes between them may make the offsets too small."]}, "run_times": ["structure search with the learned potential PET-MAD and D3 (234 atoms): 582 s on 16 vCPUs (AMD EPYC).", "r²SCAN+rVV10 potentials and edges of a bulk crystal in our DFT code, 2 runs (9 to 12 atoms): 7 to 9 s each on 16 vCPUs (AMD EPYC).", "HSE06 band edges of a bulk crystal in our DFT code, 2 runs (9 to 12 atoms): 17 to 22 s each on 16 vCPUs (AMD EPYC, Intel Xeon).", "r²SCAN+rVV10 relaxation of a slab in our DFT code, 3 runs (90 to 234 atoms): 82 to 1,069 s each on 16 vCPUs (AMD EPYC, Intel Xeon).", "r²SCAN+rVV10 single point of a slab in our DFT code, 3 runs (90 to 234 atoms): 81 to 1,151 s each on 16 vCPUs (AMD EPYC, Intel Xeon)."]}